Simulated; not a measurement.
{"formula": "Zn2(OH)3Cl", "space_group": "Pnma", "property": "Bader charges", "method": {"name": "r²SCAN, with Bader's analysis of the density", "program": "our DFT code", "known_error": "In our tests on over 100 crystals, our DFT code's and VASP's mean charges of an element differed by 0.01 e in the median, and by about 0.3 e at most, in perchlorates, where our DFT code's match a calculation with all the electrons."}, "notes": ["A Bader charge is not an oxidation state: in a salt it's usually smaller, and in an alloy it also counts how the atoms share the space.", "Our own script averages the atoms' charges, and gives any maximum of the density on a bond between two like atoms of a non-metal or metalloid to those atoms.", "The remaining notes are on the crystal's structure and ground state.", "The gap in r²SCAN is typically 20 to 30% too narrow, by our tests."], "values": {"mean_charges_e": {"Zn": 1.37, "O": -1.26, "H": 0.59, "Cl": -0.72}, "mean_basin_volumes_Å3": {"Zn": 9.6, "O": 14.6, "H": 2.5, "Cl": 28.2}}, "structure": {"cell": {"a": 6.221, "b": 6.891, "c": 9.203}, "sites": [["Zn", "4a", 0, 0, 0], ["Zn", "4c", 0.2034, 0.25, 0.2442], ["O", "4c", 0.1786, 0.25, 0.0175], ["O", "8d", 0.0516, 0.5565, 0.7844], ["H", "4c", 0.3183, 0.25, 0.9715], ["H", "8d", 0.0658, 0.0546, 0.7211], ["Cl", "4c", 0.1846, 0.25, 0.5398]], "relaxed_in": "r²SCAN", "starting_structure": "a guess, made by putting other elements into another crystal's structure, and relaxing or resizing it with learned potentials"}, "ground_state": {"method": "r²SCAN", "program": "our DFT code", "energy_above_hull_meV_per_atom": 0, "magnetic_order": "none"}, "run_times": {"this_property": ["Our DFT code, r²SCAN single point with Bader charges (36 atoms, 96 k-points): 55 s on 16 vCPUs (Intel Xeon)."]}}